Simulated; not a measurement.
{"formula": "Ra2HfSnO6", "space_group": "Fm-3m", "property": "orbital make-up of the electronic states", "method": {"name": "r²SCAN, with Löwdin's projections of the states", "program": "our DFT code", "known_error": "In our tests on 61 crystals, our DFT code and VASP agreed within 0.05 eV on a centre and 1 point on a share nine times in ten, but another choice of orbitals often changes a share by 10 to 60% of itself, and typically moves a centre by 0.1 eV, or by 0.3 for an early metal's d and 0.7 for a metal's p."}, "notes": ["Our DFT code projects the states on free atoms' orbitals, made orthogonal by Löwdin's method, and our own script averages over energy, so counts and shares are approximate.", "A shell's centre is the mean energy of the middle 80% of its filled states, over all its element's atoms, and its marks are the means around their 10% and 90% points. Its count includes its share of the bonds, so a formally empty shell has one too.", "What a shell has below the lowest energy that is counted, as in the 2s bands of N, O and F, is left out, so its count can be short.", "Energies are from the valence-band top, and states are counted down to −12 eV, or −17 for Sn 5s. A shell may have gaps between its marks, so its centre is a mean and needn't be a level. Weight in a distant band can pull a mark far out, and the centre too.", "The shares of the highest filled and the lowest empty state are means over any states that are degenerate with them. Those within 0.3 eV can differ, since a flatter band nearby can outweigh that state.", "The rest of the states lies in shells that aren't named, such as most elements' outer s, or in no orbital, as between the atoms. At the lowest empty state it is so large that the named shells are a poor description. Most metals' empty p shells aren't projected on, so their neighbours' counts and shares take in part of that weight.", "The empty d shell of Ra is projected on for the shares, and not for the counts.", "The d shell of Ra is wide enough to take in part of the neighbours' states, so its weight in the filled states can be too high.", "These states are calculated without spin–orbit coupling, which would split Hf 5d and Sn 5p.", "The remaining notes are on the crystal's structure and ground state.", "Nearly all the compounds of Ra from which the hull is built are copies of like elements' compounds, so a missing competing phase is likelier than usual.", "The gap in r²SCAN is typically 20 to 30% too narrow, by our tests."], "values": {"filled_shells": {"Hf 5d": {"electrons_per_atom": 1.8, "centre_eV": -2.62, "lower_mark_eV": -6.2, "upper_mark_eV": -1.5}, "Sn 5s": {"electrons_per_atom": 0.6, "centre_eV": -6.19, "lower_mark_eV": -6.5, "upper_mark_eV": -5.6}, "Sn 5p": {"electrons_per_atom": 1.0, "centre_eV": -3.61, "lower_mark_eV": -5.9, "upper_mark_eV": -2.2}, "O 2p": {"electrons_per_atom": 5.2, "centre_eV": -1.58, "lower_mark_eV": -4.3, "upper_mark_eV": -0.3}}, "shares_within_0.3_eV_of_the_valence_band_top_percent": {"O 2p": 95, "Ra 6d": 1, "the rest": 3}, "shares_within_0.3_eV_of_the_conduction_band_bottom_percent": {"Sn 5s": 36, "O 2p": 18, "Hf 5d": 9, "the rest": 37}, "shares_of_the_highest_filled_state_percent": {"O 2p": 99, "the rest": 1}, "shares_of_the_lowest_empty_state_percent": {"Sn 5s": 31, "O 2p": 15, "the rest": 54}}, "structure": {"cell": {"a": 8.394}, "sites": [["Ra", "8c", 0.25, 0.25, 0.25], ["Hf", "4a", 0, 0, 0], ["Sn", "4b", 0.5, 0.5, 0.5], ["O", "24e", 0.2502, 0, 0]], "relaxed_in": "r²SCAN", "starting_structure": "a guess, made by putting other elements into another crystal's structure, with its cell estimated from like compounds, by learned potentials and a fit to DFT's volumes"}, "ground_state": {"method": "r²SCAN", "program": "our DFT code", "energy_above_hull_meV_per_atom": 0, "magnetic_order": "none"}, "run_times": {"this_property": ["Our DFT code, r²SCAN single point with density of states, 2 runs (10 atoms, 5×5×5 k-mesh, 12×12×12 k-mesh for the density of states): 6 s each on 16 vCPUs.", "Of these, the runs added for the analysis of the shells (methods run: r²SCAN) used 96 vCPU-seconds.", "Of these, the runs added for the analysis of the band edges (methods run: r²SCAN) used 96 vCPU-seconds.", "A calculation may also rest on runs that weren't added for it."]}}